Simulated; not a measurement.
{"formula": "Mo6Ni3IrN2", "space_group": "P2_1", "property": "plasma frequency and Fermi velocity", "method": {"name": "r²SCAN", "program": "The DFT code and BoltzTraP2 26.3.1", "known_error": "In our tests on 28 metals, its plasma frequencies missed the measured ones by 13% in the median and were mostly too high, most of all in the magnets Fe and FeSn, at 1.7 and 2.6 times the measured."}, "notes": ["BoltzTraP2 interpolated the bands from 1486 irreducible k-points. The sums over the Fermi surface are at 300 K, without spin–orbit coupling. The plasma frequency is Drude's, unscreened. All electrons are taken to have one mean free path λ, which isn't calculated. Correlations that make electrons heavier are left out."], "structure": {"cell": {"a": 6.658, "b": 6.661, "c": 6.658, "beta": 89.9}, "sites": [["Mo", "2a", 0.0499, 0, 0.453], ["Mo", "2a", 0.1277, 0.6723, 0.2], ["Mo", "2a", 0.2024, 0.4267, 0.8732], ["Mo", "2a", 0.299, 0.3238, 0.376], ["Mo", "2a", 0.3778, 0.0759, 0.6976], ["Mo", "2a", 0.4469, 0.7492, 0.95], ["Ni", "2a", 0.0683, 0.8108, 0.8064], ["Ni", "2a", 0.3169, 0.6906, 0.5649], ["Ni", "2a", 0.44, 0.9374, 0.3204], ["Ir", "2a", 0.1843, 0.0587, 0.0674], ["N", "2a", 0.1255, 0.25, 0.6254], ["N", "2a", 0.375, 0.5, 0.1239]], "relaxed_in": "r²SCAN", "starting_structure": "a guess, made by putting other elements into another crystal's structure, and relaxing or resizing it with learned potentials"}, "values": {"plasma_frequency_eV": 1.72, "rms_fermi_velocity_1e5_m_per_s": 1.48, "resistivity_times_mean_free_path_1e-16_ohm_m2": 26.4, "lowest_plasma_frequency_eV": 1.62, "highest_plasma_frequency_eV": 1.84, "resistivity_times_mean_free_path_along_best_axis_1e-16_ohm_m2": 23.6, "resistivity_times_mean_free_path_along_worst_axis_1e-16_ohm_m2": 29.6}, "ground_state": {"method": "r²SCAN", "program": "dft", "energy_above_hull_meV_per_atom": 1, "magnetic_order": "none"}, "notes_on_the_results": {"notes": ["The plasma frequency is 1.84 eV along b, 1.71 at 21° from the normal to the ab plane and 1.62 at 21° from a, with a root mean square of 1.72. On their own k-mesh, these sums have 0.64 states per eV and atom at the Fermi level.", "The resistivity times λ is 23.6 × 10⁻¹⁶ Ω m² along b, 26.8 at 21° from [10−1] and 29.6 at 21° from [101], with a harmonic mean of 26.4."]}, "run_times": {"this_property": ["r²SCAN single point with band energies, 9 runs (24 atoms, 150 k-points): from 30 s (bands at 78 k-points) to 5.0 min (bands at 495 k-points) on 16 vCPUs, summing to 21 min.", "BoltzTraP2, band interpolation and Boltzmann transport, 4 runs (24 atoms, 11 bands): from 2 s (200 irreducible k-points) to 10 s (1,486 irreducible k-points) on 4 vCPUs (AMD EPYC), summing to 18 s.", "Together these used 5.7 vCPU-hours."]}}